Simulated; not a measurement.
{"material": "amorphous Si₅₅Y₃₁Al₁₄ oxynitride with 31% N", "family": "silicate, aluminate and oxynitride glasses", "design": {"Al": 14, "Mg": 0, "Sr": 0, "La": 0, "Y": 31, "Sc": 0, "Ta": 0, "Ti": 0, "nitrogen": 31}, "nominal_atomic_percent": {"Si": 21.68, "Y": 12.22, "Al": 5.52, "O": 41.8, "N": 18.78}, "method": "One small cell of this glass, which a learned potential quenched from the melt. r²SCAN in the DFT code relaxed the atoms without spin, in a cell whose volume the potential had set, and HSE06 was run on the result. A gap lies between a cell's highest filled and lowest empty levels at Γ, so tail and defect states count. The formation energy is from the elements' crystals and O₂ and N₂ molecules, with no correction. The quench is many orders of magnitude faster than any real melt's, and the glass has no hydrogen or pores, so a deposited film may be denser or lighter. This composition may crystallise, unmix or lose nitrogen when it is really melted.", "check_against_measurements": "None of these values has been checked against measurements.", "atoms_in_the_cell": {"Al": 5, "N": 15, "O": 34, "Si": 17, "Y": 10}, "shows_crystalline_order": false, "formation_energy_ev_per_atom": -2.619, "r2scan_gap_ev": 3.135, "hse06_gap_ev": 3.989, "relaxation": {"converged": true, "steps": 8, "energy_change_ev": -0.126, "largest_force_left_ev_per_angstrom": 0.039}, "structure_from_the_learned_potential": {"cubic_cell_side_angstrom": 10.131, "positions_angstrom": {"Al": [[8.883, 4.591, 3.013], [6.712, 9.5, 9.91], [0.593, 8.336, 3.229], [6.681, 1.959, 8.022], [1.795, 3.98, 7.112]], "N": [[7.513, 0.48, 1.118], [1.117, 9.895, 4.144], [7.966, 5.412, 9.785], [5.608, 1.987, 6.352], [0.399, 3.175, 7.967], [6.754, 8.676, 3.057], [3.533, 0.361, 5.758], [0.155, 6.835, 8.901], [9.729, 4.697, 4.613], [5.243, 5.152, 9.281], [3.014, 1.516, 3.065], [7.455, 6.522, 7.594], [1.437, 5.733, 6.507], [1.568, 7.586, 1.855], [2.113, 5.681, 3.788]], "O": [[2.766, 4.475, 8.549], [5.665, 1.585, 3.703], [5.4, 8.298, 6.668], [4.492, 5.594, 6.789], [6.588, 2.592, 9.847], [2.927, 3.03, 6.209], [6.42, 6.747, 4.972], [4.708, 3.665, 4.219], [7.833, 8.789, 6.03], [7.656, 5.911, 2.756], [9.241, 2.309, 10.067], [9.375, 8.853, 2.131], [0.097, 5.13, 1.909], [0.148, 7.396, 4.641], [7.092, 3.794, 7.616], [1.455, 8.501, 7.175], [7.932, 3.342, 1.907], [6.188, 0.279, 8.499], [2.48, 5.243, 0.951], [9.99, 1.648, 5.407], [5.179, 6.468, 2.705], [8.124, 8.319, 9.63], [3.732, 1.465, 8.226], [5.06, 8.773, 0.035], [4.795, 3.185, 1.68], [3.804, 9.069, 3.673], [1.996, 2.613, 0.628], [7.348, 3.481, 4.658], [0.207, 0.307, 8.582], [0.383, 1.826, 2.555], [3.004, 7.019, 8.486], [1.912, 0.014, 1.079], [8.54, 0.5, 3.71], [8.389, 1.561, 7.594]], "Si": [[6.826, 5.135, 8.493], [6.635, 7.04, 3.339], [3.947, 5.646, 8.288], [7.799, 2.134, 0.766], [7.984, 9.677, 2.476], [1.617, 5.89, 2.162], [1.816, 1.482, 1.771], [5.989, 2.764, 4.908], [8.536, 6.823, 8.989], [9.721, 1.81, 8.55], [6.848, 7.548, 6.409], [0.767, 5.862, 4.877], [4.394, 2.468, 3.046], [10.088, 1.047, 3.922], [3.868, 1.779, 6.603], [1.416, 6.979, 7.707], [2.813, 0.15, 4.24]], "Y": [[5.742, 9.783, 4.931], [0.609, 4.394, 10.004], [6.33, 4.85, 1.218], [0.327, 8.839, 0.156], [3.799, 8.139, 1.705], [4.075, 5.759, 4.755], [9.899, 9.625, 6.395], [4.119, 9.305, 8.113], [3.927, 3.036, 9.808], [8.906, 3.483, 6.197]]}}, "structure_relaxed_by_dft": {"cubic_cell_side_angstrom": 10.131, "positions_angstrom": {"Al": [[8.9, 4.6, 3.017], [6.742, 9.48, 9.926], [0.603, 8.318, 3.23], [6.696, 1.951, 8.006], [1.797, 3.992, 7.106]], "N": [[7.551, 0.474, 1.11], [1.111, 9.891, 4.136], [7.947, 5.389, 9.781], [5.622, 1.951, 6.348], [0.392, 3.198, 7.945], [6.775, 8.677, 3.053], [3.528, 0.389, 5.757], [0.144, 6.794, 8.916], [9.724, 4.723, 4.613], [5.22, 5.176, 9.284], [3.015, 1.491, 3.055], [7.438, 6.523, 7.607], [1.424, 5.743, 6.513], [1.561, 7.555, 1.845], [2.106, 5.697, 3.784]], "O": [[2.748, 4.499, 8.552], [5.669, 1.552, 3.685], [5.404, 8.337, 6.698], [4.459, 5.663, 6.803], [6.58, 2.584, 9.849], [2.968, 3.077, 6.214], [6.388, 6.788, 4.979], [4.706, 3.612, 4.227], [7.827, 8.796, 6.058], [7.651, 5.91, 2.763], [9.23, 2.336, 10.046], [9.388, 8.841, 2.131], [0.1, 5.116, 1.904], [0.151, 7.408, 4.653], [7.046, 3.794, 7.606], [1.388, 8.505, 7.175], [7.927, 3.326, 1.916], [6.215, 0.267, 8.519], [2.485, 5.203, 0.959], [10.023, 1.701, 5.36], [5.177, 6.483, 2.708], [8.139, 8.295, 9.641], [3.774, 1.499, 8.232], [5.086, 8.759, 0.043], [4.779, 3.194, 1.688], [3.793, 9.067, 3.685], [2.009, 2.567, 0.604], [7.349, 3.452, 4.647], [0.212, 0.328, 8.604], [0.4, 1.762, 2.492], [2.97, 7.052, 8.513], [2.007, 10.099, 1.045], [8.555, 0.496, 3.719], [8.404, 1.562, 7.578]], "Si": [[6.798, 5.13, 8.486], [6.632, 7.044, 3.351], [3.92, 5.678, 8.302], [7.801, 2.136, 0.756], [8.006, 9.675, 2.477], [1.617, 5.861, 2.155], [1.847, 1.434, 1.736], [5.995, 2.727, 4.899], [8.529, 6.799, 8.995], [9.731, 1.83, 8.537], [6.84, 7.559, 6.424], [0.769, 5.878, 4.887], [4.398, 2.441, 3.036], [10.107, 1.051, 3.896], [3.876, 1.804, 6.606], [1.39, 6.989, 7.711], [2.794, 0.143, 4.255]], "Y": [[5.703, 9.759, 4.936], [0.581, 4.409, 9.988], [6.354, 4.862, 1.225], [0.322, 8.83, 0.157], [3.761, 8.147, 1.713], [4.05, 5.695, 4.75], [9.871, 9.657, 6.386], [4.192, 9.348, 8.173], [3.907, 3.08, 9.821], [8.898, 3.521, 6.196]]}}, "run_times": ["a learned potential's quench at 7 K/ps in LAMMPS, 4 melts to a run, 4 runs (398 to 401 atoms): 4,342 to 6,537 s each on 4 vCPUs (AMD EPYC).", "a learned potential's quench of 6 small cells in LAMMPS (81 atoms): 298 s on 4 vCPUs (AMD EPYC).", "r²SCAN relaxation, 6 runs (79 to 81 atoms): 33 to 61 s each on 16 vCPUs (AMD EPYC, Intel Xeon).", "r²SCAN single point, 6 runs (79 to 81 atoms): 7 to 11 s each on 16 vCPUs (AMD EPYC, Intel Xeon).", "HSE06 single point, 6 runs (79 to 81 atoms): 18 to 30 s each on 16 vCPUs (AMD EPYC, Intel Xeon)."]}